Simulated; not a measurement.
{"formula": "Y2CoGa4Ge2", "space_group": "I4/mmm", "property": "orbital make-up of the electronic states", "method": {"name": "r²SCAN, with Löwdin's projections of the states", "program": "our DFT code", "known_error": "In our tests on 61 crystals, our DFT code and VASP agreed within 0.05 eV on a centre and 1 point on a share nine times in ten, but another choice of orbitals often changes a share by 10 to 60% of itself, and typically moves a centre by 0.1 eV, or by 0.3 for an early metal's d and 0.7 for a metal's p."}, "notes": ["Our DFT code projects the states on free atoms' orbitals, made orthogonal by Löwdin's method, and our own script averages over energy, so counts and shares are approximate.", "A shell's centre is the mean energy of the middle 80% of its filled states, over all its element's atoms, and its marks are the means around their 10% and 90% points. Its count includes its share of the bonds, so a formally empty shell has one too.", "Energies are from the Fermi level, and states are counted down to −12 eV, or −17 for Y 4d, Ga 4s, Ga 4p, Ge 4s and Ge 4p. A shell may have gaps between its marks, so its centre is a mean and needn't be a level. Weight in a distant band can pull a mark far out, and the centre too.", "Densities of states are of both spins, and are converged to about 5%, except beside narrow peaks and in dips. Those at the Fermi level are averaged over about 0.1 eV, so beside a steep edge they take in its tail.", "The rest of the states lies in shells that aren't named, such as most elements' outer s, or in no orbital, as between the atoms. Most metals' empty p shells aren't projected on, so their neighbours' counts and shares take in part of that weight.", "The d shell of Y is wide enough to take in part of the neighbours' states, so its weight in the filled states and at the Fermi level can be too high."], "structure": {"cell": {"a": 4.147, "c": 19.288}, "sites": [["Y", "4e", 0, 0, 0.1796], ["Co", "2a", 0, 0, 0], ["Ga", "8g", 0, 0.5, 0.0657], ["Ge", "4e", 0, 0, 0.3324]], "relaxed_in": "r²SCAN", "starting_structure": "a guess, made by putting other elements into another crystal's structure, and relaxing or resizing it with learned potentials"}, "values": {"filled_shells": {"Y 4d": {"electrons_per_atom": 2.3, "centre_eV": -2.76, "lower_mark_eV": -7.7, "upper_mark_eV": -0.6}, "Co 3d": {"electrons_per_atom": 8.0, "centre_eV": -1.88, "lower_mark_eV": -3.5, "upper_mark_eV": -1.0}, "Ga 4s": {"electrons_per_atom": 1.1, "centre_eV": -6.93, "lower_mark_eV": -10.5, "upper_mark_eV": -3.0}, "Ga 4p": {"electrons_per_atom": 2.0, "centre_eV": -4.17, "lower_mark_eV": -9.4, "upper_mark_eV": -1.2}, "Ge 4s": {"electrons_per_atom": 1.3, "centre_eV": -8.63, "lower_mark_eV": -10.5, "upper_mark_eV": -5.2}, "Ge 4p": {"electrons_per_atom": 2.9, "centre_eV": -2.77, "lower_mark_eV": -6.1, "upper_mark_eV": -1.0}}, "states_at_the_fermi_level_per_eV_per_atom": 0.22, "mean_states_per_eV_per_atom_in_ranges_from_the_fermi_level": {"−1.5 to 0 eV": 0.47, "−0.3 to 0 eV": 0.22, "0 to 0.3 eV": 0.3, "0 to 1.5 eV": 0.36}, "shares_at_the_fermi_level_percent": {"Y 4d": 35, "Ge 4p": 19, "Ga 4p": 18, "Co 3d": 17, "Ga 4s": 6, "Ge 4s": 1, "the rest": 3}, "states_at_the_fermi_level_per_eV_per_atom_of_its_element": {"Y 4d": 0.35, "Co 3d": 0.34, "Ga 4s": 0.032, "Ga 4p": 0.089, "Ge 4s": 0.007, "Ge 4p": 0.19}}, "ground_state": {"method": "r²SCAN", "program": "our DFT code", "energy_above_hull_meV_per_atom": 0, "magnetic_order": "none"}, "notes_on_the_results": {"notes": ["Within 1.5 eV of the Fermi level the density of states, per eV and atom and averaged over about 0.1 eV, is highest (1.50) at the lower end of that range. Within 1.5 eV of the Fermi level it is lowest (0.21) at −0.10 eV."]}, "run_times": {"this_property": ["Our DFT code, r²SCAN single point with density of states (9 atoms, 9×9×9 k-mesh, 16×16×16 k-mesh for the density of states): 26 s on 16 vCPUs (AMD EPYC)."]}}